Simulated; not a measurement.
{"material": "amorphous Si₇₅Sc₂₅ oxide", "family": "silicate, aluminate and oxynitride glasses", "design": {"Al": 0, "Mg": 0, "Sr": 0, "La": 0, "Y": 0, "Sc": 25, "Ta": 0, "Ti": 0, "nitrogen": 0}, "nominal_atomic_percent": {"Si": 26.09, "Sc": 8.7, "O": 65.22}, "method": "One small cell of this glass, which a learned potential quenched from the melt. r²SCAN in the DFT code relaxed the atoms without spin, in a cell whose volume the potential had set, and HSE06 was run on the result. A gap lies between a cell's highest filled and lowest empty levels at Γ, so tail and defect states count. The formation energy is from the elements' crystals and O₂ and N₂ molecules, with no correction. The quench is many orders of magnitude faster than any real melt's, and the glass has no hydrogen or pores, so a deposited film may be denser or lighter. This composition may crystallise or unmix when it is really melted.", "check_against_measurements": "None of these values has been checked against measurements.", "atoms_in_the_cell": {"O": 54, "Sc": 8, "Si": 21}, "shows_crystalline_order": false, "formation_energy_ev_per_atom": -3.093, "r2scan_gap_ev": 4.132, "hse06_gap_ev": 5.545, "relaxation": {"converged": true, "steps": 9, "energy_change_ev": -0.118, "largest_force_left_ev_per_angstrom": 0.043}, "structure_from_the_learned_potential": {"cubic_cell_side_angstrom": 10.641, "positions_angstrom": {"O": [[0.519, 8.742, 2.927], [6.821, 4.739, 0.694], [2.108, 8.403, 9.344], [2.673, 9.194, 1.381], [0.251, 9.6, 0.457], [1.155, 0.636, 2.246], [6.591, 9.603, 7.445], [2.589, 5.069, 8.653], [8.083, 7.156, 0.656], [0.504, 3.339, 2.408], [7.118, 1.47, 6.829], [0.897, 6.045, 2.627], [3.449, 0.12, 9.416], [9.272, 1.512, 0.924], [0.443, 3.607, 8.901], [1.452, 7.259, 4.86], [8.525, 2.134, 9.117], [7.778, 2.96, 2.132], [0.205, 9.82, 8.632], [4.372, 6.824, 9.403], [10.42, 7.24, 9.945], [8.878, 10.389, 6.126], [1.44, 1.893, 4.501], [9.454, 1.487, 3.726], [3.726, 2.395, 6.091], [9.885, 5.194, 7.056], [8.187, 9.776, 9.512], [5.097, 2.181, 8.872], [5.008, 4.975, 7.609], [2.945, 2.624, 2.541], [6.454, 10.424, 4.959], [1.362, 3.616, 6.396], [6.695, 7.592, 3.551], [1.434, 1.004, 6.785], [9.66, 2.563, 6.826], [1.643, 4.682, 0.43], [2.665, 2.614, 9.832], [5.787, 8.917, 10.04], [9.787, 5.059, 0.96], [5.25, 3.765, 2.507], [7.417, 0.353, 2.516], [7.224, 7.337, 8.672], [7.336, 3.834, 7.403], [4.039, 7.597, 4.247], [7.463, 5.18, 3.357], [7.626, 6.446, 5.711], [3.31, 6.741, 6.749], [4.945, 7.302, 1.548], [5.147, 1.382, 3.343], [2.766, 9.169, 6.185], [4.59, 1.688, 0.754], [8.644, 5.216, 9.495], [5.2, 9.526, 2.827], [9.427, 7.003, 3.876]], "Sc": [[8.009, 5.798, 7.502], [5.297, 3.093, 7.186], [3.838, 8.637, 10.495], [8.465, 3.531, 0.046], [6.227, 6.755, 10.623], [9.528, 0.371, 9.903], [2.208, 10.046, 7.851], [10.243, 0.97, 5.454]], "Si": [[1.473, 2.1, 2.866], [3.977, 1.615, 9.861], [2.153, 2.245, 5.981], [8.558, 1.509, 2.399], [5.165, 7.916, 3.059], [2.924, 7.712, 5.485], [6.957, 8.94, 8.905], [6.764, 4.259, 2.253], [0.565, 8.654, 9.744], [0.62, 4.792, 1.67], [6.085, 0.074, 3.415], [0.388, 7.258, 3.62], [1.888, 4.007, 9.612], [3.849, 5.973, 8.097], [8.166, 2.485, 7.578], [4.487, 2.341, 2.241], [1.235, 9.698, 1.819], [7.289, 10.525, 6.32], [9.216, 6.313, 10.571], [7.835, 6.591, 4.144], [0.063, 3.879, 7.309]]}}, "structure_relaxed_by_dft": {"cubic_cell_side_angstrom": 10.641, "positions_angstrom": {"O": [[0.551, 8.742, 2.939], [6.818, 4.723, 0.659], [2.09, 8.428, 9.318], [2.679, 9.21, 1.362], [0.249, 9.587, 0.462], [1.169, 0.635, 2.246], [6.617, 9.561, 7.426], [2.669, 4.975, 8.645], [8.087, 7.141, 0.666], [0.533, 3.346, 2.404], [7.127, 1.442, 6.865], [0.923, 6.06, 2.59], [3.472, 0.084, 9.413], [9.28, 1.509, 0.936], [0.464, 3.61, 8.869], [1.445, 7.224, 4.861], [8.529, 2.12, 9.129], [7.781, 2.976, 2.12], [0.172, 9.831, 8.648], [4.351, 6.851, 9.404], [10.404, 7.248, 9.937], [8.914, 10.395, 6.14], [1.445, 1.898, 4.496], [9.431, 1.497, 3.731], [3.702, 2.449, 6.125], [9.86, 5.214, 7.064], [8.178, 9.788, 9.508], [5.046, 2.202, 8.86], [5.085, 5.033, 7.635], [2.956, 2.609, 2.518], [6.499, 10.442, 4.955], [1.329, 3.643, 6.365], [6.716, 7.646, 3.614], [1.404, 1.038, 6.779], [9.637, 2.571, 6.83], [1.653, 4.672, 0.411], [2.624, 2.544, 9.861], [5.799, 8.913, 10.037], [9.793, 5.065, 0.959], [5.248, 3.762, 2.472], [7.405, 0.369, 2.504], [7.254, 7.329, 8.698], [7.322, 3.816, 7.426], [4.042, 7.607, 4.277], [7.424, 5.225, 3.303], [7.648, 6.383, 5.688], [3.307, 6.707, 6.76], [4.987, 7.274, 1.613], [5.153, 1.391, 3.357], [2.719, 9.132, 6.21], [4.609, 1.665, 0.746], [8.654, 5.198, 9.495], [5.19, 9.531, 2.857], [9.439, 6.994, 3.849]], "Sc": [[7.959, 5.78, 7.484], [5.273, 3.149, 7.207], [3.815, 8.683, 10.454], [8.447, 3.542, 0.037], [6.215, 6.801, 0.028], [9.51, 0.361, 9.904], [2.173, 10.058, 7.837], [10.226, 0.998, 5.461]], "Si": [[1.485, 2.097, 2.868], [3.967, 1.589, 9.866], [2.142, 2.277, 5.983], [8.544, 1.519, 2.394], [5.181, 7.924, 3.107], [2.913, 7.679, 5.504], [6.961, 8.918, 8.897], [6.755, 4.267, 2.219], [0.552, 8.657, 9.739], [0.628, 4.792, 1.65], [6.09, 0.078, 3.42], [0.4, 7.248, 3.611], [1.898, 3.966, 9.605], [3.868, 5.971, 8.112], [8.155, 2.474, 7.591], [4.504, 2.332, 2.225], [1.241, 9.693, 1.811], [7.316, 10.516, 6.331], [9.207, 6.313, 10.557], [7.845, 6.594, 4.131], [0.038, 3.903, 7.295]]}}, "run_times": ["a learned potential's quench at 7 K/ps in LAMMPS, 4 melts to a run, 4 runs (397 to 402 atoms): 2,736 to 2,827 s each on 4 vCPUs (Intel Xeon).", "a learned potential's quench of 6 small cells in LAMMPS (78 atoms): 207 s on 4 vCPUs (AMD EPYC).", "r²SCAN relaxation, 6 runs (78 to 83 atoms): 25 to 182 s each on 16 vCPUs (AMD EPYC, Intel Xeon).", "r²SCAN single point, 6 runs (78 to 83 atoms): 8 to 9 s each on 16 vCPUs (AMD EPYC, Intel Xeon).", "HSE06 single point, 6 runs (78 to 83 atoms): 13 to 22 s each on 16 vCPUs (AMD EPYC, Intel Xeon)."]}